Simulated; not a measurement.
{"series": "Single impacts of H at 25 eV on a monolayer of MoS₂, along the normal", "what_changes": "the aim", "about": "These values are gathered from the members' own records, and the series may have further members that aren't given here. A pair of members is compared in the methods that have both. The methods disagree on it if two put it in opposite orders, each by more than any stated margin, and it's otherwise too close to tell if one is within that margin. Signs are counted likewise. A percentage is null where the mean size is within the margin. Agreement between methods doesn't show that they're right.", "quantities": [{"quantity": "the share of its energy that the projectile takes away, in %", "methods_and_checks": ["Each value is from one trajectory of a neutral atom into a slab at rest, by Born–Oppenheimer dynamics in VASP in the functional that is named. It hasn't been checked against measurements. The periodic cells are small, which can change what leaves and the damage. Such cells were tested against much larger ones with Ar, on a learned potential. Where either cell lost an atom off its top, both lost as many in about 70%. The counts of broken bonds differed by 28% of their mean. Bonds are judged by distance."], "members": [{"member": "a point 0.1 Å from the highest Mo atom", "note": "In r²SCAN: The H is reflected, and keeps 23.96 eV (95.8% of its energy). Nothing else leaves within 75 fs. No bond is left broken or new.", "r²SCAN": 95.8}, {"member": "point 1 of an evenly scattered sequence", "note": "In r²SCAN: The H goes right through the slab, and keeps 24.94 eV (99.7% of its energy). Nothing else leaves within 76 fs. No bond is left broken or new. Its own record lists a doubt.", "r²SCAN": 99.7, "PBEsol": 100.0, "RPBE": 99.7}]}, {"quantity": "the greatest kinetic energy of any of the slab's atoms, in eV", "methods_and_checks": ["Each value is from one trajectory of a neutral atom into a slab at rest, by Born–Oppenheimer dynamics in VASP in the functional that is named. It hasn't been checked against measurements."], "members": [{"member": "a point 0.1 Å from the highest Mo atom", "r²SCAN": 1.02}, {"member": "point 1 of an evenly scattered sequence", "note": "Its own record lists a doubt.", "r²SCAN": 0.01, "PBEsol": 0.01, "RPBE": 0.01}]}, {"quantity": "the potential energy at the step with the greatest force on the projectile, in eV", "methods_and_checks": ["Single points in VASP on structures from one r²SCAN trajectory for each member, counted from the slab at rest and the projectile far away. All the methods share those structures, and what an impact leaves is partly chance, so their agreement doesn't make a jump between members a trend. No such energy has been checked against a measurement."], "members": [{"member": "a point 0.1 Å from the highest Mo atom", "r²SCAN": 24.51, "r²SCAN+rVV10": 24.49, "PBEsol": 24.42, "RPBE": 24.77}, {"member": "point 1 of an evenly scattered sequence", "note": "Its own record lists a doubt.", "r²SCAN": 0.53, "r²SCAN+rVV10": 0.49, "PBEsol": 0.33, "RPBE": 0.78}], "agreement": {"margin": 0.2, "all methods": {"on_each_member's_sign": {"agree": 2, "disagree": 0}, "on_each_pair's_order": {"agree": 1, "disagree": 0}}, "r²SCAN+rVV10 against r²SCAN": {"on_each_member's_sign": {"agree": 2, "disagree": 0}, "on_each_pair's_order": {"agree": 1, "disagree": 0}, "mean_difference": -0.03, "mean_absolute_difference_as_percent_of_the_mean_size": 0.2, "mean_absolute_difference_in_changes_between_members_as_percent_of_their_mean_size": 0.1}, "PBEsol against r²SCAN": {"on_each_member's_sign": {"agree": 2, "disagree": 0}, "on_each_pair's_order": {"agree": 1, "disagree": 0}, "mean_difference": -0.145, "mean_absolute_difference_as_percent_of_the_mean_size": 1.2, "mean_absolute_difference_in_changes_between_members_as_percent_of_their_mean_size": 0.5}, "RPBE against r²SCAN": {"on_each_member's_sign": {"agree": 2, "disagree": 0}, "on_each_pair's_order": {"agree": 1, "disagree": 0}, "mean_difference": 0.255, "mean_absolute_difference_as_percent_of_the_mean_size": 2.0, "mean_absolute_difference_in_changes_between_members_as_percent_of_their_mean_size": 0.0}}}]}